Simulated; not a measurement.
{"subject": "Diffusion of Ag along the coincidence interface of Cu(111) with Ru(0001)", "series": ["Solutes and the host's own atoms diffusing along the coincidence interface of Cu(111) with Ru(0001), in which the moving element changes", "Diffusion of Ag along interfaces of Cu (fcc), in which the liner or cap changes"], "method": "Plane-wave PAW r²SCAN, at a cutoff of 450 eV, with no spin–orbit coupling, zero-point energy, tunnelling or entropy. The periodic cell has 417 sites and one defect, 15.8 Å from its images. Its size is fixed, as are the atoms at its second interface, 14.7 Å away through the Cu and 8.7 Å on the other side. The perfect crystal's cell has 108 sites, and meshes that are about as dense. A learned potential proposed the defect's forms and the hops between them, some of several atoms at once, from 4.5 Å into the Cu, where heights are negative, to 1.0 Å beyond the interface. The guest wasn't tried on the sites of the Ru or inside that, where it may lie lower. An optimiser of ours then relaxed on r²SCAN's forces the forms that might be lowest, and the forms and saddles of the lowest routes, aiming at 0.03 eV/Å, on 2 k-points and with a Gaussian smearing of 0.25 eV. Those runs had no spin. It passed by those of the host's hops that the potential, corrected by the case's DFT results, put about 0.3 eV or more under their route's top. Hops in which atoms pass from site to site in a ring round the cell were left out. Each relaxed hop was traced from end to end, in steps that move no atom by more than about 1 Å, so a short one may have no points but its ends and its top. No frequencies were calculated. Each energy is a single point on 12 k-points, with a search for lower electronic states, extrapolated from a smearing of 0.15 eV. There the program solves a few k-points and interpolates to the rest, and the search's trials take a coarser mesh. The other methods are such single points on r²SCAN's deciding structures, on 12 k-points, scaled to their own volume of Cu: PBEsol (360 eV, lengths × 0.9964) and RPBE (360 eV, lengths × 1.0269). Lengths, charges and moments are r²SCAN's. A route is a chain of hops that carries Ag on without end, at least partly along the named direction, and its migration barrier is its highest point over that defect's lowest form. A guest and its vacancy or extra atom travel together, within about half the cell's width, so routes on which they part are left out. Each activation energy counts from the lowest state in its own cell, so where the interface binds the mover it can have a higher one than the crystal and still carry more. An activation energy adds the cost of forming that defect from the lowest state of Ag in the same cell, with the host's atoms taken from or given to the perfect crystal.", "known_errors": "In random cases without a gap, a second search, twice as hard and on another potential, changed the easiest direction's value by 0.03 eV on average (2% of the mean value), and by over 0.1 eV in 4 of 32, and the other direction's by 0.02 eV on average (1% of the mean value), and by over 0.1 eV in 3 of 32. In tests, mostly of metals' grain boundaries, a new search in a cell of about twice the area changed the easiest direction's value by 0.15 eV on average (8% of the mean value), and by over 0.1 eV in 7 of 12, and the other direction's by 0.13 eV on average (6% of the mean value), and by over 0.1 eV in 3 of 11. One ordered boundary or interface at 0 K isn't a real one, which is more disordered and has many routes.", "lab_check": "This sort missed its lab check, of activation energies along wires' interfaces. Differences between liners or caps were off by 0.39 eV, or 128% of their measured size. Real liners and caps are often amorphous, and ours are crystals.", "clean_interface": {"method": "r²SCAN", "surface_cells_of_wire_and_partner": [13, 12], "angle_between_their_shortest_lattice_vectors_deg": 16.1, "wire_strain_percent": 0, "partner_principal_strains_percent": [-2.7, -2.7], "wire_thickness_A": 14.7, "partner_thickness_A": 8.7, "wire_atoms_in_a_full_layer": 13, "wire_atoms_added_at_the_interface": 0, "wires_outer_layers": [{"atoms": 13, "spacing_from_the_partners_first_layer_A": 2.29}], "pairs_across_the_interface": {"Cu-Ru": {"shortest_A": 2.47, "within_3.34_A": {"pairs_per_nm2": 58.4, "mean_A": 2.85}}}, "work_of_separation_J_m2": 3.27, "work_of_parting_one_layer_within_the_wire_J_m2": 3.22, "found_by": "learned potentials' searches over translations and the number of the wire's atoms, with the lowest forms relaxed in r²SCAN. The orientation and termination were chosen, and the interface was kept sharp."}, "doubts": ["This cell has three times the area of our usual one for this interface, in which a defect can join its own image, so other movers' values in that one aren't strictly comparable."], "in_the_perfect_crystal": [{"defect": "Ag on a site", "searched": {"PET-MAD": {"starts": 5, "forms": 1}, "r²SCAN": {"forms": 1}}, "forms": [{"form": "A", "Ag": {"neighbours_A": {"Cu": [2.59, 2.59, 2.59, 2.59, 2.59, 2.59, 2.59, 2.59, 2.59, 2.59, 2.59, 2.59]}, "next_atom_beyond_those_A": 3.57, "Voronoi_volume_A3": 12.3, "from_the_nearest_Cu_site_A": 0.0, "Bader_charge_e": -0.17}, "over_the_lowest_form_eV": {"r²SCAN": 0.0}}], "lowest_form_over_the_lowest_state_of_Ag_here_eV": {"r²SCAN": 0.0, "PBEsol": 0.0, "RPBE": 0.0}}, {"defect": "Ag in place of Cu, with one Cu vacancy", "searched": {"PET-MAD": {"starts": 20, "forms": 6, "paths": 13}, "r²SCAN": {"forms": 2, "paths": 2, "further_tops_looked_at": 1}}, "forms": [{"form": "A", "Ag": {"neighbours_A": {"Cu": [2.55, 2.55, 2.55, 2.55, 2.59, 2.59, 2.63, 2.64, 2.64, 2.64, 2.69]}, "next_atom_beyond_those_A": 3.43, "Voronoi_volume_A3": 13.5, "from_the_nearest_Cu_site_A": 0.14, "Bader_charge_e": -0.15}, "emptiest_Cu_site_before_it_was_emptied": {"neighbours_A": {"Cu": [2.53, 2.53, 2.53, 2.53, 2.53, 2.53, 2.53, 2.53, 2.53, 2.53, 2.53, 2.53]}, "next_atom_beyond_those_A": 3.58, "Voronoi_volume_A3": 11.4}, "nearest_atom_to_that_site_now_A": 2.38, "Ag_to_that_A": 2.38, "over_the_lowest_form_eV": {"r²SCAN": 0.0}}, {"form": "B", "Ag": {"neighbours_A": {"Cu": [2.58, 2.59, 2.59, 2.59, 2.59, 2.59, 2.6, 2.6, 2.6, 2.6, 2.6, 2.6]}, "next_atom_beyond_those_A": 3.56, "Voronoi_volume_A3": 12.3, "from_the_nearest_Cu_site_A": 0.02, "Bader_charge_e": -0.17}, "emptiest_Cu_site_before_it_was_emptied": {"neighbours_A": {"Cu": [2.53, 2.53, 2.53, 2.53, 2.53, 2.53, 2.53, 2.53, 2.53, 2.53, 2.53, 2.53]}, "next_atom_beyond_those_A": 3.58, "Voronoi_volume_A3": 11.4}, "nearest_atom_to_that_site_now_A": 2.45, "Ag_to_that_A": 4.36, "over_the_lowest_form_eV": {"r²SCAN": 0.15}}], "lowest_form_over_the_lowest_state_of_Ag_here_eV": {"r²SCAN": 1.0, "PBEsol": 1.11, "RPBE": 0.87}, "main_hops": [{"hop": 1, "between_forms": ["A", "A"], "atoms_that_move_A": [["Ag", 2.24]], "Ag_at_the_top": {"neighbours_A": {"Cu": [2.44, 2.44, 2.44, 2.44, 2.77, 2.77, 2.77, 2.77]}, "next_atom_beyond_those_A": 3.3, "Voronoi_volume_A3": 15.3, "Bader_charge_e": -0.05}, "top_over_its_two_ends_eV": {"r²SCAN": [0.63, 0.63]}, "top_over_the_lowest_form_eV": {"r²SCAN": 0.63}}, {"hop": 2, "between_forms": ["A", "B"], "atoms_that_move_A": [["Cu", 2.43]], "Cu_at_the_top": {"neighbours_A": {"Cu": [2.34, 2.34, 2.34, 2.34]}, "next_atom_beyond_those_A": 2.72, "Voronoi_volume_A3": 14.4, "Bader_charge_e": 0.08}, "top_over_its_two_ends_eV": {"r²SCAN": [0.8, 0.65]}, "top_over_the_lowest_form_eV": {"r²SCAN": 0.8}}], "lowest_route_in_any_direction": {"hops_in_a_repeat": 7, "repeat_A": 2.53, "highest_hop": 2, "migration_barrier_eV": {"r²SCAN": 0.8, "PBEsol": 0.81, "RPBE": 0.69}}}, {"defect": "Ag as an interstitial, or on a site beside an interstitial Cu atom", "not_calculated": "The learned potential put this defect's forms, and any routes that it found, over 1 eV above another's."}], "at_the_interface": [{"defect": "Ag on a site", "searched": {"PET-MAD": {"starts": 26, "forms": 10}, "r²SCAN": {"forms": 9}}, "forms": [{"form": "A", "Ag": {"height_A": -3.17, "neighbours_A": {"Cu": [2.57, 2.59, 2.59, 2.59, 2.6, 2.6, 2.6, 2.61, 2.62, 2.62, 2.62, 2.63]}, "next_atom_beyond_those_A": 3.43, "Voronoi_volume_A3": 12.5, "from_the_nearest_Cu_site_A": 0.02, "Bader_charge_e": -0.17}, "over_the_lowest_form_eV": {"r²SCAN": 0.0}}, {"form": "B", "Ag": {"height_A": -3.21, "neighbours_A": {"Cu": [2.55, 2.58, 2.58, 2.59, 2.59, 2.59, 2.6, 2.6, 2.62, 2.62, 2.63, 2.63]}, "next_atom_beyond_those_A": 3.4, "Voronoi_volume_A3": 12.4, "from_the_nearest_Cu_site_A": 0.01, "Bader_charge_e": -0.17}, "over_the_lowest_form_eV": {"r²SCAN": 0.03}}, {"form": "C", "Ag": {"height_A": -1.24, "neighbours_A": {"Cu": [2.52, 2.55, 2.57, 2.58, 2.59, 2.6, 2.61, 2.66, 2.67], "Ru": [2.57]}, "next_atom_beyond_those_A": 3.17, "Voronoi_volume_A3": 13.4, "from_the_nearest_Cu_site_A": 0.01, "Bader_charge_e": -0.13}, "over_the_lowest_form_eV": {"r²SCAN": 0.04}}], "lowest_form_over_the_lowest_state_of_Ag_here_eV": {"r²SCAN": 0.0, "PBEsol": 0.0, "RPBE": 0.0}}, {"defect": "Ag in place of Cu, with one Cu vacancy", "searched": {"PET-MAD": {"starts": 280, "forms": 251, "paths": 331}, "r²SCAN": {"forms": 22, "paths": 12, "further_tops_looked_at": 4}}, "forms": [{"form": "A", "Ag": {"height_A": -3.06, "neighbours_A": {"Cu": [2.55, 2.56, 2.56, 2.57, 2.58, 2.59, 2.63, 2.65, 2.66, 2.66, 2.7]}, "next_atom_beyond_those_A": 3.39, "Voronoi_volume_A3": 13.7, "from_the_nearest_Cu_site_A": 0.25, "Bader_charge_e": -0.14}, "emptiest_Cu_site_before_it_was_emptied": {"height_A": -1.24, "neighbours_A": {"Cu": [2.44, 2.46, 2.49, 2.51, 2.51, 2.51, 2.53, 2.59, 2.6], "Ru": [2.47]}, "next_atom_beyond_those_A": 3.17, "Voronoi_volume_A3": 12.2}, "nearest_atom_to_that_site_now_A": 2.19, "Ag_to_that_A": 2.19, "over_the_lowest_form_eV": {"r²SCAN": 0.0}}, {"form": "B", "Ag": {"height_A": -3.08, "neighbours_A": {"Cu": [2.53, 2.55, 2.56, 2.58, 2.58, 2.59, 2.63, 2.64, 2.66, 2.68, 2.68]}, "next_atom_beyond_those_A": 3.21, "Voronoi_volume_A3": 13.6, "from_the_nearest_Cu_site_A": 0.16, "Bader_charge_e": -0.14}, "emptiest_Cu_site_before_it_was_emptied": {"height_A": -1.24, "neighbours_A": {"Cu": [2.44, 2.46, 2.49, 2.51, 2.51, 2.51, 2.53, 2.59, 2.6], "Ru": [2.47]}, "next_atom_beyond_those_A": 3.17, "Voronoi_volume_A3": 12.2}, "nearest_atom_to_that_site_now_A": 2.25, "Ag_to_that_A": 2.44, "over_the_lowest_form_eV": {"r²SCAN": 0.04}}, {"form": "C", "Ag": {"height_A": -1.18, "neighbours_A": {"Cu": [2.53, 2.54, 2.56, 2.57, 2.6, 2.67, 2.73, 2.79], "Ru": [2.59, 2.96, 3.08]}, "next_atom_beyond_those_A": 3.31, "Voronoi_volume_A3": 14.7, "from_the_nearest_Cu_site_A": 0.37, "Bader_charge_e": -0.12}, "emptiest_Cu_site_before_it_was_emptied": {"height_A": -1.24, "neighbours_A": {"Cu": [2.44, 2.46, 2.49, 2.51, 2.51, 2.51, 2.53, 2.59, 2.6], "Ru": [2.47]}, "next_atom_beyond_those_A": 3.17, "Voronoi_volume_A3": 12.2}, "nearest_atom_to_that_site_now_A": 2.1, "Ag_to_that_A": 2.1, "over_the_lowest_form_eV": {"r²SCAN": 0.06}}, {"form": "D", "Ag": {"height_A": -1.15, "neighbours_A": {"Cu": [2.55, 2.56, 2.57, 2.57, 2.58, 2.59, 2.65, 2.78], "Ru": [2.68, 2.83, 2.9]}, "next_atom_beyond_those_A": 3.4, "Voronoi_volume_A3": 14.4, "from_the_nearest_Cu_site_A": 0.2, "Bader_charge_e": -0.14}, "emptiest_Cu_site_before_it_was_emptied": {"height_A": -1.1, "neighbours_A": {"Cu": [2.41, 2.49, 2.53, 2.54, 2.57, 2.57, 2.57, 2.58, 2.61], "Ru": [2.56, 2.76, 2.87]}, "next_atom_beyond_those_A": 3.53, "Voronoi_volume_A3": 12.2}, "nearest_atom_to_that_site_now_A": 2.21, "Ag_to_that_A": 2.45, "over_the_lowest_form_eV": {"r²SCAN": 0.47}}, {"form": "E", "Ag": {"height_A": -1.16, "neighbours_A": {"Cu": [2.47, 2.55, 2.59, 2.6, 2.62, 2.63, 2.64, 2.7], "Ru": [2.67, 2.86, 2.87]}, "next_atom_beyond_those_A": 3.45, "Voronoi_volume_A3": 14.3, "from_the_nearest_Cu_site_A": 0.13, "Bader_charge_e": -0.15}, "emptiest_Cu_site_before_it_was_emptied": {"height_A": -1.1, "neighbours_A": {"Cu": [2.41, 2.49, 2.53, 2.54, 2.57, 2.57, 2.57, 2.58, 2.61], "Ru": [2.56, 2.76, 2.87]}, "next_atom_beyond_those_A": 3.53, "Voronoi_volume_A3": 12.2}, "nearest_atom_to_that_site_now_A": 2.2, "Ag_to_that_A": 2.46, "over_the_lowest_form_eV": {"r²SCAN": 0.51}}], "lowest_form_over_the_lowest_state_of_Ag_here_eV": {"r²SCAN": 0.69, "PBEsol": 0.81, "RPBE": 0.68}, "main_hops": [{"hop": 1, "between_forms": ["one that isn't listed", "one that isn't listed"], "atoms_that_move_A": [["Cu", 2.12]], "Cu_at_the_top": {"height_A": -1.07, "neighbours_A": {"Cu": [2.34, 2.4, 2.42], "Ru": [2.48]}, "next_atom_beyond_those_A": 2.73, "Voronoi_volume_A3": 15.3, "Bader_charge_e": 0.09}, "top_over_the_lowest_form_eV": {"r²SCAN": 0.79}}, {"hop": 2, "between_forms": ["one that isn't listed", "D"], "atoms_that_move_A": [["Cu", 2.09]], "Cu_at_the_top": {"height_A": -1.08, "neighbours_A": {"Cu": [2.31, 2.46, 2.64, 2.69, 2.8], "Ag": [2.51], "Ru": [2.6, 2.64]}, "next_atom_beyond_those_A": 3.07, "Voronoi_volume_A3": 15.2, "Bader_charge_e": 0.1}, "top_over_the_lowest_form_eV": {"r²SCAN": 0.84}}, {"hop": 3, "between_forms": ["one that isn't listed", "E"], "atoms_that_move_A": [["Cu", 1.97]], "Cu_at_the_top": {"height_A": -1.06, "neighbours_A": {"Cu": [2.36, 2.39, 2.46, 2.69, 2.75], "Ru": [2.57, 2.6]}, "next_atom_beyond_those_A": 3.02, "Voronoi_volume_A3": 15.3, "Bader_charge_e": 0.09}, "top_over_the_lowest_form_eV": {"r²SCAN": 0.85}}, {"hop": 4, "between_forms": ["E", "D"], "atoms_that_move_A": [["Ag", 2.35]], "Ag_at_the_top": {"height_A": -1.16, "neighbours_A": {"Cu": [2.42, 2.47, 2.48, 2.68, 2.69, 2.97, 3.05], "Ru": [2.66, 2.84, 2.88]}, "next_atom_beyond_those_A": 3.22, "Voronoi_volume_A3": 15.5, "Bader_charge_e": -0.08}, "top_over_its_two_ends_eV": {"r²SCAN": [0.36, 0.39]}, "top_over_the_lowest_form_eV": {"r²SCAN": 0.87}}], "lowest_route_along_[-101]": {"hops_in_a_repeat": 22, "repeat_A": {"[-101]": 8.85, "[1-21]": 2.19}, "highest_hop": 4, "migration_barrier_eV": {"r²SCAN": 0.87, "PBEsol": 0.86, "RPBE": 0.72}}, "lowest_route_along_[1-21]": {"hops_in_a_repeat": 22, "repeat_A": {"[-101]": 8.85, "[1-21]": 2.19}, "highest_hop": 4, "migration_barrier_eV": {"r²SCAN": 0.87, "PBEsol": 0.86, "RPBE": 0.72}}}, {"defect": "Ag as an interstitial, or on a site beside an interstitial Cu atom", "not_calculated": "The learned potential put this defect's forms, and any routes that it found, over 1 eV above another's."}], "result": {"in the perfect crystal": {"carried_in_r²SCAN_by": "Ag in place of Cu, with one Cu vacancy", "activation_energy_eV": {"r²SCAN": 1.8, "PBEsol": 1.92, "RPBE": 1.56}}, "along [-101]": {"carried_in_r²SCAN_by": "Ag in place of Cu, with one Cu vacancy", "activation_energy_eV": {"r²SCAN": 1.55, "PBEsol": 1.67, "RPBE": 1.4}}, "along [1-21]": {"carried_in_r²SCAN_by": "Ag in place of Cu, with one Cu vacancy", "activation_energy_eV": {"r²SCAN": 1.55, "PBEsol": 1.67, "RPBE": 1.4}}, "segregation_energy_eV_negative_if_bound": {"r²SCAN": -0.04, "PBEsol": -0.04, "RPBE": -0.09}, "easiest_top_over_the_lowest_state_in_the_perfect_crystal_eV": {"r²SCAN": 1.52, "PBEsol": 1.63, "RPBE": 1.32}, "easiest_direction_less_the_perfect_crystal_eV": {"r²SCAN": -0.25, "PBEsol": -0.25, "RPBE": -0.15}, "agreement": "The methods agree on the sign. In r²SCAN, PBEsol and RPBE the activation energy is lower along the interface. They span 0.10 eV, or 40% of the largest.", "with_the_segregation_energy_counted": {"about": "That difference plus the segregation energy is the change in the activation energy of the flux of Ag, while it's dilute and in equilibrium with the perfect crystal. A strongly bound one soon fills its sites, and then gains less.", "easiest_direction_less_the_perfect_crystal_eV": {"r²SCAN": -0.28, "PBEsol": -0.29, "RPBE": -0.24}, "agreement": "The methods agree on the sign. In r²SCAN, PBEsol and RPBE that flux has a lower activation energy along the interface. They span 0.05 eV, or 17% of the largest."}, "log10_rates": {"about": "The common logarithm of (kT/h) exp(−E/kT), per second, with that activation energy as E. The prefactor is assumed, and entropies and correlation are left out, so it may be off by a few powers of ten.", "at_100_C": {"easiest direction": {"r²SCAN": -8.0, "PBEsol": -9.7, "RPBE": -6.0, "spread": 3.7}, "perfect crystal": {"r²SCAN": -11.4, "PBEsol": -13.0, "RPBE": -8.2, "spread": 4.8}}, "at_400_C": {"easiest direction": {"r²SCAN": 1.5, "PBEsol": 0.6, "RPBE": 2.7, "spread": 2.1}, "perfect crystal": {"r²SCAN": -0.3, "PBEsol": -1.2, "RPBE": 1.5, "spread": 2.7}}}}, "structures": {"of": "Ag in place of Cu, with one Cu vacancy, at the interface, relaxed in r²SCAN", "cell_A": [[-3.7923, 15.3264, 0.0], [-11.3769, -10.9474, 0.0], [0.0, 0.0, 23.3596]], "interface_at_z_A": 11.68, "symbols": "Ru Ru Ru Ru Ru Ru Ru Ru Ru Ru Ru Ru Ru Ru Ru Ru Ru Ru Ru Ru Ru Ru Ru Ru Ru Ru Ru Ru Ru Ru Ru Ru Ru Ru Ru Ru Cu Cu Cu Cu Cu Cu Cu Cu Cu Cu Cu Cu Cu Cu Cu Cu Cu Cu Cu Cu Cu Cu Cu Cu Cu Cu Cu Cu Cu Cu Cu Cu Cu Cu Cu Cu Cu Cu Cu Ru Ru Ru Ru Ru Ru Ru Ru Ru Ru Ru Ru Ru Ru Ru Ru Ru Ru Ru Ru Ru Ru Ru Ru Ru Ru Ru Ru Ru Ru Ru Ru Ru Ru Ru Ru Ru Ru Ru Ru Ru Ru Ru Ru Ru Ru Ru Ru Ru Ru Ru Ru Ru Ru Ru Ru Ru Ru Ru Ru Ru Ru Ru Ru Ru Ru Ru Ru Ru Ru Ru Ru Ru Ru Ru Ru Ru Ru Ru Ru Ru Ru Ru Ru Ru Ru Ru Ru Ru Ru Ru Ru Ru Ru Ru Ru Ru Ru Ru Ru Ru Ru Ru Ru Ru Ru Ru Ru Cu Cu Cu Cu Cu Cu Cu Cu Cu Cu Cu Cu Cu Cu Cu Cu Cu Cu Cu Cu Cu Cu Cu Cu Cu Cu Cu Cu Cu Cu Cu Cu Cu Cu Cu Cu Cu Cu Cu Cu Cu Cu Cu Cu Cu Cu Cu Cu Cu Cu Cu Cu Cu Cu Cu Cu Cu Cu Cu Cu Cu Cu Cu Cu Cu Cu Cu Cu Cu Cu Cu Cu Cu Cu Cu Cu Cu Cu Cu Cu Cu Cu Cu Cu Cu Cu Cu Cu Cu Cu Cu Cu Cu Cu Cu Cu Cu Cu Cu Cu Cu Cu Cu Cu Cu Cu Cu Cu Cu Cu Cu Cu Cu Cu Cu Cu Cu Cu Cu Cu Cu Cu Cu Cu Cu Cu Cu Cu Cu Cu Cu Cu Cu Cu Cu Cu Cu Cu Cu Cu Cu Cu Cu Cu Cu Cu Cu Cu Cu Cu Cu Cu Cu Cu Cu Cu Cu Cu Cu Cu Cu Cu Cu Cu Cu Cu Cu Cu Cu Cu Cu Cu Cu Cu Cu Cu Cu Cu Cu Cu Cu Cu Cu Cu Cu Cu Cu Cu Cu Cu Cu Cu Cu Cu Cu Cu Cu Cu Cu Cu Cu Cu Cu Cu Cu Cu Cu Cu Cu Cu Cu Cu Cu Cu Cu Cu Cu Cu Cu Cu Cu Cu Cu Cu Cu Cu Cu Cu Cu Cu Cu Cu Ag", "lowest_form_A": [[-15.15, 4.38, 19.22], [-3.14, 3.22, 19.2], [-2.56, 0.69, 19.21], [-8.22, 4.76, 19.21], [-5.67, 4.04, 19.2], [-5.11, 1.44, 19.2], [-10.78, 5.44, 19.21], [-7.6, 2.21, 19.21], [-6.98, -0.37, 19.22], [-12.61, 3.62, 19.21], [-10.09, 2.89, 19.21], [-9.49, 0.32, 19.22], [-6.3, 6.56, 19.22], [5.71, 5.42, 19.2], [6.29, 2.88, 19.21], [0.62, 6.95, 19.21], [3.18, 6.23, 19.2], [3.74, 3.63, 19.2], [-1.93, 7.63, 19.21], [1.25, 4.4, 19.21], [1.86, 1.82, 19.22], [-3.76, 5.81, 19.21], [-1.25, 5.08, 19.21], [-0.64, 2.51, 19.22], [-12.62, 13.13, 19.22], [-0.62, 11.98, 19.2], [-0.04, 9.44, 19.21], [-5.7, 13.52, 19.21], [-3.14, 12.8, 19.2], [-2.58, 10.2, 19.2], [-8.25, 14.2, 19.21], [-5.07, 10.97, 19.21], [-4.46, 8.39, 19.22], [-10.09, 12.38, 19.21], [-7.57, 11.64, 19.21], [-6.96, 9.08, 19.22], [-2.05, 1.56, 21.5], [-12.31, 1.55, 21.6], [-13.63, 3.63, 21.5], [-8.44, -0.75, 21.44], [-9.72, 1.51, 21.48], [-11.02, 3.68, 21.46], [-5.84, -0.76, 21.48], [-7.1, 1.33, 21.5], [-8.45, 3.56, 21.46], [-3.31, -0.72, 21.46], [-4.51, 1.46, 21.6], [-5.96, 3.51, 21.6], [-7.22, 5.77, 21.48], [6.8, 3.75, 21.5], [-3.46, 3.74, 21.6], [-4.78, 5.82, 21.5], [0.41, 1.44, 21.44], [-0.87, 3.7, 21.48], [-2.17, 5.87, 21.46], [3.01, 1.43, 21.48], [1.75, 3.52, 21.5], [0.4, 5.75, 21.46], [5.54, 1.46, 21.46], [4.34, 3.64, 21.6], [2.89, 5.7, 21.6], [1.63, 7.96, 21.48], [0.48, 10.32, 21.5], [-9.78, 10.31, 21.6], [-11.1, 12.38, 21.5], [-5.91, 8.01, 21.44], [-7.19, 10.26, 21.48], [-8.49, 12.44, 21.46], [-3.31, 8.0, 21.48], [-4.57, 10.09, 21.5], [-5.92, 12.32, 21.46], [-0.78, 8.03, 21.46], [-1.98, 10.21, 21.6], [-3.43, 12.26, 21.6], [-4.69, 14.53, 21.48], [-1.04, 1.06, 12.8], [-4.25, 4.37, 12.83], [-3.56, 1.82, 12.84], [-9.24, 5.82, 12.84], [-6.75, 5.05, 12.83], [-6.12, 2.51, 12.84], [-5.48, 0.02, 12.85], [-8.68, 3.22, 12.84], [-8.04, 0.7, 12.82], [-7.39, -1.82, 12.82], [-11.21, 4.03, 12.83], [-10.58, 1.45, 12.83], [-6.33, 6.54, 14.94], [-3.18, 3.26, 14.97], [-2.54, 0.7, 14.91], [-8.22, 4.72, 14.92], [-5.7, 3.99, 14.96], [-5.07, 1.45, 14.97], [-10.76, 5.46, 14.92], [-7.6, 2.17, 14.94], [-6.97, -0.38, 14.95], [-12.66, 3.63, 14.94], [-10.14, 2.9, 14.92], [-9.5, 0.34, 14.94], [-1.07, 1.07, 17.09], [-4.21, 4.36, 17.12], [-3.59, 1.79, 17.11], [-9.28, 5.81, 17.08], [-6.75, 5.09, 17.1], [-6.13, 2.54, 17.12], [-5.49, -0.02, 17.1], [-8.65, 3.27, 17.08], [-8.02, 0.72, 17.1], [-13.7, 4.73, 17.1], [-11.17, 4.0, 17.08], [-10.54, 1.44, 17.1], [7.81, 3.25, 12.82], [4.6, 6.56, 12.84], [5.28, 4.01, 12.83], [-0.39, 8.01, 12.84], [2.1, 7.24, 12.83], [2.72, 4.69, 12.83], [3.38, 2.2, 12.83], [0.17, 5.41, 12.84], [0.8, 2.88, 12.81], [1.46, 0.37, 12.81], [-2.36, 6.22, 12.84], [-1.73, 3.64, 12.83], [2.52, 8.73, 14.94], [5.67, 5.45, 14.96], [6.31, 2.9, 14.94], [0.62, 6.91, 14.92], [3.15, 6.18, 14.96], [3.78, 3.64, 14.96], [-1.91, 7.65, 14.92], [1.25, 4.36, 14.94], [1.88, 1.81, 14.94], [-3.81, 5.82, 14.94], [-1.29, 5.09, 14.93], [-0.65, 2.53, 14.94], [7.78, 3.26, 17.1], [4.63, 6.55, 17.12], [5.25, 3.98, 17.12], [-0.43, 8.0, 17.08], [2.09, 7.28, 17.1], [2.72, 4.73, 17.12], [3.36, 2.17, 17.1], [0.2, 5.46, 17.08], [0.83, 2.9, 17.1], [-4.85, 6.92, 17.1], [-2.32, 6.19, 17.08], [-1.69, 3.63, 17.1], [1.49, 9.82, 12.82], [-1.73, 13.13, 12.83], [-1.04, 10.58, 12.83], [-6.75, 14.57, 12.72], [-4.23, 13.8, 12.81], [-3.6, 11.26, 12.83], [-2.94, 8.77, 12.83], [-6.16, 11.98, 12.82], [-5.51, 9.46, 12.81], [-4.86, 6.94, 12.81], [-8.69, 12.78, 12.84], [-8.05, 10.2, 12.83], [-3.81, 15.3, 14.93], [-0.66, 12.02, 14.96], [-0.01, 9.47, 14.94], [-5.71, 13.48, 14.88], [-3.17, 12.75, 14.96], [-2.54, 10.21, 14.96], [-8.23, 14.22, 14.9], [-5.07, 10.93, 14.94], [-4.44, 8.38, 14.94], [-10.13, 12.38, 14.95], [-7.61, 11.66, 14.92], [-6.97, 9.1, 14.94], [1.46, 9.83, 17.1], [-1.69, 13.12, 17.12], [-1.07, 10.56, 17.12], [-6.75, 14.57, 17.07], [-4.23, 13.85, 17.09], [-3.6, 11.3, 17.12], [-2.96, 8.74, 17.1], [-6.12, 12.04, 17.07], [-5.49, 9.48, 17.1], [-11.17, 13.48, 17.1], [-8.64, 12.76, 17.08], [-8.01, 10.2, 17.1], [-0.82, 0.7, 0.18], [-10.95, 0.73, 0.22], [-12.23, 2.95, 0.24], [-7.15, -1.46, 0.18], [-8.44, 0.7, 0.18], [-9.71, 2.91, 0.2], [-10.92, 5.11, 0.19], [-5.87, 0.71, 0.23], [-7.19, 2.86, 0.24], [-8.41, 5.06, 0.19], [-3.31, 0.7, 0.24], [-4.63, 2.9, 0.28], [-5.9, 5.07, 0.22], [-14.72, 4.36, 2.26], [-9.67, -0.03, 2.27], [-10.94, 2.17, 2.28], [-12.19, 4.38, 2.27], [-7.15, -0.01, 2.27], [-8.43, 2.16, 2.28], [-9.67, 4.36, 2.26], [-4.61, -0.01, 2.28], [-5.89, 2.17, 2.31], [-7.14, 4.35, 2.28], [-2.07, -0.03, 2.27], [-3.34, 2.16, 2.3], [-4.61, 4.37, 2.3], [-10.92, 3.63, 4.33], [-5.87, -0.74, 4.35], [-7.14, 1.44, 4.35], [-8.39, 3.62, 4.33], [-3.33, -0.75, 4.33], [-4.6, 1.44, 4.36], [-5.86, 3.63, 4.36], [-7.12, 5.82, 4.34], [-2.06, 1.43, 4.34], [-12.18, 1.43, 4.35], [-13.44, 3.64, 4.34], [-8.39, -0.75, 4.34], [-9.66, 1.43, 4.34], [-9.64, 2.89, 6.39], [-10.91, 5.09, 6.38], [-5.87, 0.72, 6.42], [-7.12, 2.9, 6.41], [-8.37, 5.09, 6.38], [-3.31, 0.71, 6.4], [-4.59, 2.9, 6.42], [-5.83, 5.1, 6.41], [-0.77, 0.71, 6.4], [-10.91, 0.68, 6.41], [-12.16, 2.89, 6.4], [-7.11, -1.48, 6.42], [-8.39, 0.7, 6.43], [-8.36, 2.18, 8.47], [-9.63, 4.36, 8.4], [-5.86, 2.22, 8.51], [-7.08, 4.41, 8.45], [-1.97, -0.02, 8.45], [-3.31, 2.2, 8.49], [-4.56, 4.36, 8.49], [-14.64, 4.37, 8.49], [-9.65, -0.04, 8.51], [-10.88, 2.12, 8.45], [-12.14, 4.34, 8.45], [-7.15, -0.03, 8.52], [-7.18, 5.96, 10.53], [-12.11, 1.39, 10.58], [-9.51, 1.44, 10.55], [-13.37, 3.56, 10.56], [-5.91, -0.92, 10.62], [-10.79, 3.52, 10.45], [-7.07, 1.46, 10.57], [-4.68, 1.45, 10.66], [-8.29, 3.75, 10.45], [-2.17, 1.41, 10.55], [-5.83, 3.72, 10.59], [-8.4, -0.76, 10.6], [8.03, 2.89, 0.18], [-2.11, 2.92, 0.22], [-3.38, 5.14, 0.24], [1.7, 0.73, 0.18], [0.41, 2.89, 0.18], [-0.86, 5.1, 0.19], [-2.08, 7.3, 0.19], [2.98, 2.9, 0.22], [1.66, 5.05, 0.24], [0.44, 7.25, 0.19], [5.54, 2.89, 0.23], [4.22, 5.09, 0.28], [2.95, 7.26, 0.22], [-5.87, 6.55, 2.26], [-0.82, 2.16, 2.26], [-2.1, 4.36, 2.28], [-3.35, 6.57, 2.27], [1.7, 2.18, 2.26], [0.42, 4.35, 2.27], [-0.82, 6.55, 2.26], [4.24, 2.17, 2.28], [2.96, 4.36, 2.3], [1.71, 6.54, 2.28], [6.78, 2.15, 2.27], [5.51, 4.35, 2.3], [4.24, 6.56, 2.3], [-2.08, 5.82, 4.33], [2.98, 1.45, 4.33], [1.71, 3.63, 4.34], [0.45, 5.82, 4.33], [5.52, 1.44, 4.32], [4.24, 3.63, 4.35], [2.98, 5.82, 4.35], [1.73, 8.01, 4.33], [6.78, 3.62, 4.34], [-3.34, 3.62, 4.35], [-4.59, 5.83, 4.34], [0.46, 1.44, 4.33], [-0.82, 3.62, 4.33], [-0.8, 5.08, 6.38], [-2.07, 7.28, 6.38], [2.98, 2.91, 6.4], [1.72, 5.1, 6.4], [0.47, 7.28, 6.38], [5.51, 2.89, 6.4], [4.25, 5.08, 6.41], [3.01, 7.28, 6.41], [8.06, 2.89, 6.41], [-2.06, 2.88, 6.4], [-3.32, 5.08, 6.4], [1.74, 0.72, 6.41], [0.46, 2.9, 6.41], [0.48, 4.37, 8.46], [-0.79, 6.55, 8.4], [4.22, 2.18, 8.43], [2.98, 4.38, 8.48], [1.76, 6.58, 8.44], [6.78, 2.18, 8.45], [5.5, 4.34, 8.48], [4.27, 6.52, 8.48], [-5.83, 6.56, 8.5], [-0.79, 2.15, 8.51], [-2.03, 4.32, 8.45], [-3.31, 6.53, 8.46], [1.73, 2.18, 8.49], [1.66, 8.12, 10.53], [-3.26, 3.58, 10.59], [-0.67, 3.63, 10.55], [-4.56, 5.76, 10.56], [2.96, 1.31, 10.52], [-1.96, 5.71, 10.45], [5.42, 1.44, 10.42], [1.78, 3.66, 10.56], [4.19, 3.6, 10.57], [0.54, 5.93, 10.45], [6.72, 3.67, 10.56], [3.01, 5.88, 10.58], [0.47, 1.45, 10.59], [1.71, 9.46, 0.18], [-8.43, 9.49, 0.22], [-9.7, 11.71, 0.24], [-4.62, 7.3, 0.18], [-5.91, 9.46, 0.18], [-7.18, 11.67, 0.19], [-8.4, 13.87, 0.19], [-3.34, 9.47, 0.22], [-4.66, 11.62, 0.24], [-5.88, 13.82, 0.19], [-0.78, 9.46, 0.23], [-2.1, 11.66, 0.28], [-3.37, 13.83, 0.22], [-12.19, 13.12, 2.26], [-7.14, 8.73, 2.26], [-8.41, 10.93, 2.28], [-9.67, 13.14, 2.28], [-4.62, 8.75, 2.26], [-5.9, 10.92, 2.27], [-7.14, 13.12, 2.26], [-2.08, 8.74, 2.28], [-3.36, 10.92, 2.3], [-4.61, 13.11, 2.28], [0.46, 8.72, 2.27], [-0.81, 10.92, 2.3], [-2.08, 13.12, 2.3], [-8.4, 12.38, 4.33], [-3.34, 8.02, 4.34], [-4.62, 10.2, 4.34], [-5.87, 12.38, 4.33], [-0.81, 8.01, 4.32], [-2.08, 10.2, 4.35], [-3.34, 12.39, 4.35], [-4.59, 14.57, 4.34], [0.46, 10.19, 4.34], [-9.66, 10.19, 4.35], [-10.91, 12.4, 4.34], [-5.86, 8.01, 4.34], [-7.14, 10.18, 4.33], [-7.12, 11.63, 6.38], [-8.38, 13.82, 6.38], [-3.35, 9.48, 6.4], [-4.59, 11.66, 6.4], [-5.84, 13.85, 6.39], [-0.81, 9.46, 6.4], [-2.06, 11.66, 6.42], [-3.3, 13.85, 6.4], [1.74, 9.46, 6.41], [-8.39, 9.44, 6.41], [-9.64, 11.64, 6.4], [-4.59, 7.29, 6.41], [-5.86, 9.46, 6.42], [-5.82, 10.93, 8.48], [-7.05, 13.05, 8.4], [-2.11, 8.74, 8.44], [-3.32, 10.95, 8.49], [-4.53, 13.15, 8.45], [0.45, 8.74, 8.45], [-0.82, 10.91, 8.48], [-2.02, 13.1, 8.48], [-12.16, 13.11, 8.5], [-7.12, 8.73, 8.51], [-8.36, 10.88, 8.46], [-9.65, 13.04, 8.48], [-4.6, 8.75, 8.5], [-4.61, 14.72, 10.53], [-9.58, 10.18, 10.58], [-6.98, 10.24, 10.55], [-10.89, 12.31, 10.57], [-3.38, 7.88, 10.53], [-8.24, 12.35, 10.45], [-0.92, 7.99, 10.43], [-4.54, 10.24, 10.57], [-2.14, 10.16, 10.57], [-5.77, 12.58, 10.47], [0.39, 10.21, 10.56], [-3.29, 12.46, 10.58], [-5.86, 8.03, 10.6], [-4.53, -0.07, 8.62]], "top_of_the_easiest_route_A": [[-15.15, 4.38, 19.22], [-3.14, 3.22, 19.2], [-2.56, 0.69, 19.21], [-8.22, 4.76, 19.21], [-5.67, 4.04, 19.2], [-5.11, 1.44, 19.2], [-10.78, 5.44, 19.21], [-7.6, 2.21, 19.21], [-6.98, -0.37, 19.22], [-12.61, 3.62, 19.21], [-10.09, 2.89, 19.21], [-9.49, 0.32, 19.22], [-6.3, 6.56, 19.22], [5.71, 5.42, 19.2], [6.29, 2.88, 19.21], [0.62, 6.95, 19.21], [3.18, 6.23, 19.2], [3.74, 3.63, 19.2], [-1.93, 7.63, 19.21], [1.25, 4.4, 19.21], [1.86, 1.82, 19.22], [-3.76, 5.81, 19.21], [-1.25, 5.08, 19.21], [-0.64, 2.51, 19.22], [-12.62, 13.13, 19.22], [-0.62, 11.98, 19.2], [-0.04, 9.44, 19.21], [-5.7, 13.52, 19.21], [-3.14, 12.8, 19.2], [-2.58, 10.2, 19.2], [-8.25, 14.2, 19.21], [-5.07, 10.97, 19.21], [-4.46, 8.39, 19.22], [-10.09, 12.38, 19.21], [-7.57, 11.64, 19.21], [-6.96, 9.08, 19.22], [-2.05, 1.56, 21.5], [-12.31, 1.55, 21.6], [-13.63, 3.63, 21.5], [-8.44, -0.75, 21.44], [-9.72, 1.51, 21.48], [-11.02, 3.68, 21.46], [-5.84, -0.76, 21.48], [-7.1, 1.33, 21.5], [-8.45, 3.56, 21.46], [-3.31, -0.72, 21.46], [-4.51, 1.46, 21.6], [-5.96, 3.51, 21.6], [-7.22, 5.77, 21.48], [6.8, 3.75, 21.5], [-3.46, 3.74, 21.6], [-4.78, 5.82, 21.5], [0.41, 1.44, 21.44], [-0.87, 3.7, 21.48], [-2.17, 5.87, 21.46], [3.01, 1.43, 21.48], [1.75, 3.52, 21.5], [0.4, 5.75, 21.46], [5.54, 1.46, 21.46], [4.34, 3.64, 21.6], [2.89, 5.7, 21.6], [1.63, 7.96, 21.48], [0.48, 10.32, 21.5], [-9.78, 10.31, 21.6], [-11.1, 12.38, 21.5], [-5.91, 8.01, 21.44], [-7.19, 10.26, 21.48], [-8.49, 12.44, 21.46], [-3.31, 8.0, 21.48], [-4.57, 10.09, 21.5], [-5.92, 12.32, 21.46], [-0.78, 8.03, 21.46], [-1.98, 10.21, 21.6], [-3.43, 12.26, 21.6], [-4.69, 14.53, 21.48], [-1.04, 1.06, 12.82], [-4.24, 4.38, 12.84], [-3.57, 1.82, 12.84], [-9.2, 5.82, 12.83], [-6.72, 5.07, 12.83], [-6.11, 2.5, 12.83], [-5.44, 0.0, 12.82], [-8.63, 3.22, 12.84], [-8.02, 0.68, 12.82], [-7.36, -1.82, 12.81], [-11.15, 4.03, 12.82], [-10.57, 1.44, 12.82], [-6.32, 6.55, 14.94], [-3.17, 3.26, 14.96], [-2.53, 0.71, 14.95], [-8.21, 4.72, 14.92], [-5.68, 3.99, 14.96], [-5.06, 1.44, 14.96], [-10.74, 5.46, 14.93], [-7.58, 2.16, 14.95], [-6.95, -0.38, 14.94], [-12.63, 3.63, 14.92], [-10.12, 2.89, 14.91], [-9.48, 0.34, 14.94], [-1.06, 1.07, 17.1], [-4.21, 4.36, 17.12], [-3.59, 1.8, 17.12], [-9.27, 5.81, 17.08], [-6.74, 5.09, 17.1], [-6.12, 2.54, 17.12], [-5.48, -0.02, 17.1], [-8.65, 3.27, 17.08], [-8.01, 0.71, 17.1], [-13.69, 4.72, 17.1], [-11.16, 3.99, 17.07], [-10.53, 1.44, 17.1], [7.82, 3.26, 12.82], [4.62, 6.58, 12.82], [5.28, 4.01, 12.83], [-0.37, 7.99, 12.83], [2.12, 7.25, 12.82], [2.74, 4.68, 12.83], [3.41, 2.18, 12.82], [0.2, 5.39, 12.83], [0.82, 2.87, 12.82], [1.49, 0.36, 12.81], [-2.32, 6.21, 12.85], [-1.72, 3.63, 12.84], [2.54, 8.73, 14.94], [5.68, 5.45, 14.95], [6.32, 2.9, 14.94], [0.64, 6.9, 14.93], [3.17, 6.18, 14.95], [3.8, 3.63, 14.96], [-1.89, 7.65, 14.92], [1.27, 4.35, 14.94], [1.9, 1.81, 14.94], [-3.79, 5.82, 14.94], [-1.27, 5.08, 14.92], [-0.64, 2.53, 14.94], [7.79, 3.26, 17.1], [4.64, 6.55, 17.11], [5.26, 3.99, 17.12], [-0.42, 7.99, 17.08], [2.11, 7.28, 17.1], [2.73, 4.73, 17.12], [3.37, 2.17, 17.1], [0.2, 5.46, 17.08], [0.84, 2.9, 17.1], [-4.84, 6.92, 17.1], [-2.31, 6.18, 17.08], [-1.69, 3.63, 17.1], [1.49, 9.82, 12.82], [-1.67, 13.12, 12.8], [-1.02, 10.52, 12.88], [-6.68, 14.57, 12.83], [-4.18, 13.84, 12.84], [-3.56, 11.27, 12.84], [-2.91, 8.77, 12.82], [-6.08, 11.98, 12.83], [-5.48, 9.45, 12.8], [-4.84, 6.94, 12.82], [-8.62, 12.79, 12.83], [-8.03, 10.21, 12.83], [-3.78, 15.31, 14.95], [-0.63, 12.01, 14.95], [0.01, 9.45, 14.96], [-5.67, 13.47, 14.92], [-3.14, 12.75, 14.95], [-2.52, 10.2, 14.97], [-8.21, 14.22, 14.93], [-5.05, 10.92, 14.95], [-4.42, 8.38, 14.94], [-10.1, 12.39, 14.93], [-7.58, 11.66, 14.91], [-6.95, 9.1, 14.94], [1.47, 9.83, 17.1], [-1.68, 13.12, 17.11], [-1.06, 10.55, 17.12], [-6.74, 14.57, 17.08], [-4.21, 13.85, 17.1], [-3.59, 11.3, 17.11], [-2.95, 8.73, 17.1], [-6.12, 12.03, 17.08], [-5.48, 9.48, 17.1], [-11.16, 13.48, 17.1], [-8.63, 12.75, 17.08], [-8.01, 10.2, 17.1], [-0.86, 0.7, 0.18], [-11.0, 0.74, 0.22], [-12.27, 2.96, 0.23], [-7.19, -1.45, 0.18], [-8.48, 0.71, 0.17], [-9.75, 2.92, 0.19], [-10.97, 5.12, 0.2], [-5.91, 0.72, 0.22], [-7.23, 2.87, 0.23], [-8.45, 5.07, 0.2], [-3.35, 0.71, 0.24], [-4.67, 2.91, 0.28], [-5.94, 5.08, 0.22], [-14.8, 4.38, 2.27], [-9.76, -0.02, 2.25], [-11.03, 2.19, 2.27], [-12.28, 4.39, 2.27], [-7.23, 0.0, 2.25], [-8.51, 2.18, 2.26], [-9.75, 4.37, 2.26], [-4.69, 0.0, 2.27], [-5.97, 2.18, 2.29], [-7.22, 4.36, 2.28], [-2.15, -0.02, 2.27], [-3.42, 2.18, 2.3], [-4.69, 4.38, 2.3], [-11.05, 3.65, 4.33], [-6.0, -0.72, 4.32], [-7.26, 1.46, 4.32], [-8.52, 3.65, 4.33], [-3.46, -0.73, 4.32], [-4.73, 1.46, 4.34], [-5.98, 3.65, 4.35], [-7.24, 5.83, 4.35], [-2.19, 1.45, 4.35], [-12.31, 1.46, 4.33], [-13.57, 3.66, 4.35], [-8.52, -0.73, 4.32], [-9.78, 1.45, 4.3], [-9.81, 2.91, 6.37], [-11.09, 5.11, 6.4], [-6.03, 0.75, 6.39], [-7.27, 2.93, 6.39], [-8.55, 5.1, 6.41], [-3.5, 0.74, 6.4], [-4.74, 2.93, 6.41], [-6.0, 5.11, 6.42], [-0.96, 0.73, 6.43], [-11.04, 0.71, 6.34], [-12.34, 2.91, 6.4], [-7.28, -1.44, 6.4], [-8.54, 0.73, 6.38], [-8.54, 2.21, 8.42], [-9.9, 4.34, 8.44], [-4.83, 0.04, 8.44], [-6.03, 2.23, 8.47], [-7.3, 4.4, 8.46], [-2.3, 0.03, 8.47], [-3.52, 2.2, 8.48], [-4.75, 4.38, 8.49], [-14.91, 4.39, 8.52], [-9.79, -0.01, 8.46], [-11.09, 2.1, 8.41], [-12.4, 4.32, 8.48], [-7.31, 0.03, 8.48], [-7.41, 5.91, 10.56], [-9.66, 1.49, 10.5], [-13.79, 3.48, 10.58], [-6.13, -0.83, 10.53], [-11.29, 3.3, 10.48], [-3.74, -0.67, 10.49], [-7.24, 1.54, 10.55], [-4.82, 1.51, 10.58], [-8.62, 3.76, 10.44], [-2.28, 1.55, 10.57], [-6.06, 3.72, 10.57], [-8.53, -0.71, 10.59], [7.99, 2.89, 0.18], [-2.15, 2.92, 0.22], [-3.42, 5.14, 0.24], [1.66, 0.74, 0.18], [0.37, 2.9, 0.18], [-0.9, 5.1, 0.19], [-2.12, 7.3, 0.19], [2.94, 2.9, 0.23], [1.62, 5.06, 0.23], [0.4, 7.26, 0.19], [5.49, 2.9, 0.24], [4.18, 5.1, 0.28], [2.9, 7.27, 0.22], [-5.95, 6.56, 2.27], [-0.9, 2.17, 2.27], [-2.17, 4.37, 2.28], [-3.43, 6.58, 2.27], [1.62, 2.19, 2.27], [0.34, 4.36, 2.27], [-0.9, 6.55, 2.26], [4.16, 2.18, 2.29], [2.88, 4.37, 2.3], [1.63, 6.55, 2.28], [6.7, 2.17, 2.28], [5.42, 4.36, 2.3], [4.16, 6.57, 2.3], [-2.19, 5.83, 4.33], [2.85, 1.46, 4.34], [1.59, 3.64, 4.35], [0.34, 5.83, 4.33], [5.39, 1.45, 4.34], [4.12, 3.64, 4.36], [2.87, 5.84, 4.35], [1.61, 8.02, 4.34], [6.66, 3.63, 4.35], [-3.46, 3.64, 4.35], [-4.72, 5.84, 4.35], [0.33, 1.46, 4.35], [-0.93, 3.64, 4.34], [-0.95, 5.12, 6.39], [-2.24, 7.3, 6.38], [2.82, 2.93, 6.42], [1.59, 5.12, 6.41], [0.33, 7.29, 6.39], [5.35, 2.9, 6.42], [4.11, 5.1, 6.42], [2.87, 7.3, 6.42], [7.88, 2.9, 6.43], [-2.22, 2.91, 6.41], [-3.48, 5.11, 6.4], [1.56, 0.74, 6.43], [0.3, 2.93, 6.42], [0.32, 4.44, 8.46], [-0.99, 6.64, 8.42], [4.01, 2.17, 8.47], [2.83, 4.4, 8.49], [1.59, 6.61, 8.46], [6.55, 2.15, 8.49], [5.33, 4.33, 8.49], [4.12, 6.55, 8.49], [-6.04, 6.56, 8.51], [-0.98, 2.2, 8.5], [-2.21, 4.37, 8.44], [-3.52, 6.57, 8.44], [1.53, 2.21, 8.51], [1.46, 8.17, 10.56], [-3.42, 3.65, 10.56], [-0.82, 3.73, 10.52], [-4.78, 5.76, 10.56], [2.69, 1.26, 10.56], [-2.19, 5.81, 10.42], [5.11, 1.35, 10.51], [1.6, 3.72, 10.56], [4.02, 3.59, 10.59], [0.26, 6.08, 10.46], [6.58, 3.62, 10.57], [2.79, 5.89, 10.57], [0.27, 1.47, 10.6], [1.67, 9.46, 0.18], [-8.47, 9.49, 0.23], [-9.74, 11.71, 0.24], [-4.67, 7.31, 0.18], [-5.96, 9.46, 0.18], [-7.23, 11.67, 0.19], [-8.44, 13.87, 0.19], [-3.39, 9.47, 0.22], [-4.7, 11.63, 0.23], [-5.93, 13.83, 0.19], [-0.83, 9.46, 0.24], [-2.14, 11.67, 0.28], [-3.42, 13.84, 0.22], [-12.27, 13.13, 2.26], [-7.23, 8.74, 2.27], [-8.5, 10.94, 2.28], [-9.75, 13.15, 2.27], [-4.71, 8.76, 2.26], [-5.98, 10.93, 2.27], [-7.23, 13.13, 2.26], [-2.16, 8.75, 2.27], [-3.44, 10.94, 2.29], [-4.7, 13.12, 2.28], [0.38, 8.73, 2.27], [-0.9, 10.93, 2.29], [-2.17, 13.14, 2.29], [-8.52, 12.41, 4.32], [-3.47, 8.03, 4.33], [-4.74, 10.22, 4.34], [-5.99, 12.4, 4.32], [-0.92, 8.01, 4.32], [-2.2, 10.21, 4.33], [-3.46, 12.41, 4.34], [-4.72, 14.6, 4.34], [0.34, 10.19, 4.31], [-9.78, 10.21, 4.35], [-11.03, 12.41, 4.34], [-5.99, 8.02, 4.35], [-7.26, 10.21, 4.34], [-7.28, 11.67, 6.38], [-8.57, 13.89, 6.36], [-3.51, 9.5, 6.4], [-4.76, 11.69, 6.39], [-6.02, 13.88, 6.37], [-0.96, 9.44, 6.35], [-2.22, 11.68, 6.38], [-3.48, 13.88, 6.41], [1.58, 9.47, 6.4], [-8.54, 9.46, 6.41], [-9.79, 11.67, 6.4], [-4.76, 7.31, 6.41], [-6.03, 9.49, 6.42], [-6.0, 10.98, 8.47], [-7.37, 13.17, 8.37], [-2.3, 8.8, 8.44], [-3.51, 10.99, 8.45], [-4.82, 13.2, 8.43], [0.28, 8.77, 8.47], [-0.92, 10.89, 8.3], [-2.25, 13.11, 8.48], [-12.34, 13.15, 8.49], [-7.3, 8.72, 8.51], [-8.53, 10.89, 8.44], [-9.86, 13.14, 8.43], [-4.79, 8.77, 8.5], [-4.99, 14.75, 10.58], [-9.77, 10.1, 10.57], [-7.1, 10.22, 10.52], [-11.15, 12.32, 10.56], [-3.57, 7.89, 10.54], [-8.68, 12.27, 10.42], [-1.17, 8.29, 10.5], [-4.55, 10.2, 10.56], [-6.31, 12.58, 10.43], [0.37, 10.34, 10.55], [-4.0, 12.56, 10.6], [-6.01, 8.01, 10.6], [-13.23, 0.49, 10.52]]}, "run_times": ["search for forms and paths on the learned potential PET-MAD, 8 runs (107 to 417 atoms): 3 to 5,897 s each on 8 vCPUs (AMD EPYC).", "search for forms and paths on the learned potential PET-MAD, 2 runs (416 to 418 atoms): 3,081 to 8,734 s each on 60 vCPUs (Intel Xeon).", "r²SCAN relaxations of forms, paths and saddles in the DFT code, 46 runs (416 to 417 atoms): 205 to 3,100 s each on 32 vCPUs (AMD EPYC, AMD EPYC 9755, Intel Xeon, Intel Xeon 6975P-C).", "search for forms and paths on the learned potential PET-MAD, 8 runs (416 to 417 atoms): 3 to 429 s each on 32 vCPUs (AMD EPYC, Intel Xeon).", "r²SCAN single point, with a search for lower electronic states, in the DFT code, 13 runs (416 to 417 atoms): 279 to 315 s each on one H100.", "PBEsol stresses of the perfect crystal, for its lattice, in the DFT code (1 atoms): 4 s on 16 vCPUs (AMD EPYC).", "PBEsol single point, with a search for lower electronic states, in the DFT code, 7 runs (416 to 417 atoms): 60 to 85 s each on one H100.", "RPBE stresses of the perfect crystal, for its lattice, in the DFT code (1 atoms): 5 s on 16 vCPUs (AMD EPYC).", "RPBE single point, with a search for lower electronic states, in the DFT code, 7 runs (416 to 417 atoms): 82 to 99 s each on one H100.", "r²SCAN relaxations of forms, paths and saddles in the DFT code, 5 runs (107 to 108 atoms): 112 to 217 s each on 8 vCPUs (AMD EPYC).", "r²SCAN single point, with a search for lower electronic states, in the DFT code, 5 runs (107 to 108 atoms): 30 to 40 s each on one H200.", "PBEsol single point, with a search for lower electronic states, in the DFT code, 4 runs (107 to 108 atoms): 311 to 349 s each on 8 vCPUs (AMD EPYC).", "RPBE single point, with a search for lower electronic states, in the DFT code, 4 runs (107 to 108 atoms): 305 to 349 s each on 8 vCPUs (AMD EPYC).", "r²SCAN single point, with a search for lower electronic states, in the DFT code (108 atoms): 371 s on 16 vCPUs (AMD EPYC)."]}